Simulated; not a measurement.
{"series": "Wet etching by F⁻, with 3 further water molecules: [M(OH)₃–OSi(OH)₃]⁻", "what_changes": "the element M", "about": "These values are gathered from the members' own records, and the series may have further members that aren't given here. A pair of members is compared in the methods that have both. The methods disagree on it if two put it in opposite orders, each by more than any stated margin, and it's otherwise too close to tell if one is within that margin. Signs are counted likewise. A percentage is null where the mean size is within the margin. Agreement between methods doesn't show that they're right.", "quantities": [{"quantity": "the free-energy barrier at 25 °C, in kJ/mol, as the largest rise from the separate reactants, their complex or an intermediate", "methods_and_checks": ["Each cluster is a free molecule, whose name gives the bond that breaks after a dash, or as atoms 1 and 2 of its SMILES, and one step's rate isn't a film's etch rate. The functionals' values are def2-TZVPD single points by PySCF 2.15.1, in SMD water unless another continuum is named, on B3LYP-D4's structures, which a learned potential proposed, and with B3LYP-D4's vibrations. Any CCSD(T) is Psi4 1.11's DLPNO, with MP2's correction to the basis limit and ωB97M-V's solvation. The separate reactants are the cluster alone, and the etchant with its waters, each at 1 mol/L but for water, which is pure. Every method's barrier is along the path whose top is the lowest found by ωB97M-V, though it may start from a minimum beside that path, and every method's highest free energy is on that same path, which needn't be the lowest by the other methods. These calculations missed their check against measurements. ωB97M-V's barriers are 13 kJ/mol (17%) off on average for molecules in water, and order 49 of 53 clearly different pairs rightly, but its differences are about as far off as the measured ones are large. Against films' etch rates it's 27 kJ/mol (30%) off for Si, Ge and their compounds, and 44 (54%) too low for metals' oxides. It orders only 24 of 35 clear pairs of films rightly, and wrongly makes nitride faster than silica in dilute HF, and Ge slower than Si in H₂O₂.", "A metal starts with at most four neighbours here, fewer than it has in many solids, and so may react far more easily than its film. Its levels include its uptake of water, which is taken to be fast, so they aren't like for like with a nonmetal's. It can take up only the case's own few waters, which it shares with any second metal, so it may still have too few."], "members": [{"member": "[Al(OH)₃–OSi(OH)₃]⁻", "note": "Binding first. Its record lists a doubt.", "ωB97M-V": 51.1, "PBE0-D3(BJ)": 52.2, "r²SCAN-D4": 41.8, "LC-ωPBE-D3(BJ)": 58.0, "ωB97M-V in C-PCM": 47.6}, {"member": "[Ga(OH)₃–OSi(OH)₃]⁻", "note": "Binding first. Its record lists a doubt.", "ωB97M-V": 59.3, "PBE0-D3(BJ)": 59.1, "r²SCAN-D4": 48.1, "LC-ωPBE-D3(BJ)": 67.6, "ωB97M-V in C-PCM": 49.1}, {"member": "[In(OH)₃–OSi(OH)₃]⁻", "note": "Binding first. Its record lists a doubt.", "ωB97M-V": 41.1, "PBE0-D3(BJ)": 41.9, "r²SCAN-D4": 26.6, "LC-ωPBE-D3(BJ)": 48.7, "ωB97M-V in C-PCM": 29.0}], "agreement": {"margin": 4.0, "all methods": {"on_each_member's_sign": {"agree": 3, "disagree": 0}, "on_each_pair's_order": {"agree": 2, "disagree": 0, "too_close_to_tell": 1}}, "PBE0-D3(BJ) against ωB97M-V": {"on_each_member's_sign": {"agree": 3, "disagree": 0}, "on_each_pair's_order": {"agree": 3, "disagree": 0}, "mean_difference": 0.567, "mean_absolute_difference_as_percent_of_the_mean_size": 1.4, "mean_absolute_difference_in_changes_between_members_as_percent_of_their_mean_size": 7.1}, "r²SCAN-D4 against ωB97M-V": {"on_each_member's_sign": {"agree": 3, "disagree": 0}, "on_each_pair's_order": {"agree": 3, "disagree": 0}, "mean_difference": -11.7, "mean_absolute_difference_as_percent_of_the_mean_size": 23.1, "mean_absolute_difference_in_changes_between_members_as_percent_of_their_mean_size": 28.6}, "LC-ωPBE-D3(BJ) against ωB97M-V": {"on_each_member's_sign": {"agree": 3, "disagree": 0}, "on_each_pair's_order": {"agree": 3, "disagree": 0}, "mean_difference": 7.6, "mean_absolute_difference_as_percent_of_the_mean_size": 15.0, "mean_absolute_difference_in_changes_between_members_as_percent_of_their_mean_size": 7.7}, "ωB97M-V in C-PCM against ωB97M-V": {"on_each_member's_sign": {"agree": 3, "disagree": 0}, "on_each_pair's_order": {"agree": 2, "disagree": 0, "too_close_to_tell": 1}, "mean_difference": -8.6, "mean_absolute_difference_as_percent_of_the_mean_size": 17.0, "mean_absolute_difference_in_changes_between_members_as_percent_of_their_mean_size": 47.3}}}, {"quantity": "the path's highest free energy above the separate reactants at 25 °C, in kJ/mol", "methods_and_checks": ["Each cluster is a free molecule, whose name gives the bond that breaks after a dash, or as atoms 1 and 2 of its SMILES, and one step's rate isn't a film's etch rate. The functionals' values are def2-TZVPD single points by PySCF 2.15.1, in SMD water unless another continuum is named, on B3LYP-D4's structures, which a learned potential proposed, and with B3LYP-D4's vibrations. Any CCSD(T) is Psi4 1.11's DLPNO, with MP2's correction to the basis limit and ωB97M-V's solvation. The separate reactants are the cluster alone, and the etchant with its waters, each at 1 mol/L but for water, which is pure. Every method's barrier is along the path whose top is the lowest found by ωB97M-V, though it may start from a minimum beside that path, and every method's highest free energy is on that same path, which needn't be the lowest by the other methods. These calculations missed their check against measurements. ωB97M-V's barriers are 13 kJ/mol (17%) off on average for molecules in water, and order 49 of 53 clearly different pairs rightly, but its differences are about as far off as the measured ones are large. Against films' etch rates it's 27 kJ/mol (30%) off for Si, Ge and their compounds, and 44 (54%) too low for metals' oxides. It orders only 24 of 35 clear pairs of films rightly, and wrongly makes nitride faster than silica in dilute HF, and Ge slower than Si in H₂O₂.", "A metal starts with at most four neighbours here, fewer than it has in many solids, and so may react far more easily than its film. Its levels include its uptake of water, which is taken to be fast, so they aren't like for like with a nonmetal's. It can take up only the case's own few waters, which it shares with any second metal, so it may still have too few."], "members": [{"member": "[Al(OH)₃–OSi(OH)₃]⁻", "ωB97M-V": 51.1, "PBE0-D3(BJ)": 52.2, "r²SCAN-D4": 41.8, "LC-ωPBE-D3(BJ)": 58.0, "ωB97M-V in C-PCM": 47.6}, {"member": "[Ga(OH)₃–OSi(OH)₃]⁻", "ωB97M-V": 59.3, "PBE0-D3(BJ)": 59.1, "r²SCAN-D4": 48.1, "LC-ωPBE-D3(BJ)": 67.6, "ωB97M-V in C-PCM": 49.1}, {"member": "[In(OH)₃–OSi(OH)₃]⁻", "ωB97M-V": 41.1, "PBE0-D3(BJ)": 41.9, "r²SCAN-D4": 20.5, "LC-ωPBE-D3(BJ)": 48.7, "ωB97M-V in C-PCM": 23.3}], "agreement": {"margin": 4.0, "all methods": {"on_each_member's_sign": {"agree": 3, "disagree": 0}, "on_each_pair's_order": {"agree": 2, "disagree": 0, "too_close_to_tell": 1}}, "PBE0-D3(BJ) against ωB97M-V": {"on_each_member's_sign": {"agree": 3, "disagree": 0}, "on_each_pair's_order": {"agree": 3, "disagree": 0}, "mean_difference": 0.567, "mean_absolute_difference_as_percent_of_the_mean_size": 1.4, "mean_absolute_difference_in_changes_between_members_as_percent_of_their_mean_size": 7.1}, "r²SCAN-D4 against ωB97M-V": {"on_each_member's_sign": {"agree": 3, "disagree": 0}, "on_each_pair's_order": {"agree": 3, "disagree": 0}, "mean_difference": -13.7, "mean_absolute_difference_as_percent_of_the_mean_size": 27.1, "mean_absolute_difference_in_changes_between_members_as_percent_of_their_mean_size": 62.1}, "LC-ωPBE-D3(BJ) against ωB97M-V": {"on_each_member's_sign": {"agree": 3, "disagree": 0}, "on_each_pair's_order": {"agree": 3, "disagree": 0}, "mean_difference": 7.6, "mean_absolute_difference_as_percent_of_the_mean_size": 15.0, "mean_absolute_difference_in_changes_between_members_as_percent_of_their_mean_size": 7.7}, "ωB97M-V in C-PCM against ωB97M-V": {"on_each_member's_sign": {"agree": 3, "disagree": 0}, "on_each_pair's_order": {"agree": 2, "disagree": 0, "too_close_to_tell": 1}, "mean_difference": -10.5, "mean_absolute_difference_as_percent_of_the_mean_size": 20.8, "mean_absolute_difference_in_changes_between_members_as_percent_of_their_mean_size": 78.6}}}]}